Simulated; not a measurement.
{"series": "Ordered monolayers: R–NH₂ → RNH₂*; bare tetragonal SrTiO₃(001), SrO-ended; 3.30 molecules per nm²", "what_changes": "the tail", "about": "These values are gathered from the members' own records, and the series may have further members that aren't given here. A pair of members is compared in the methods that have both. The methods disagree on it if two put it in opposite orders, each by more than any stated margin, and it's otherwise too close to tell if one is within that margin. Signs are counted likewise. A percentage is null where the mean size is within the margin. Agreement between methods doesn't show that they're right.", "quantities": [{"quantity": "the energy of the equation, per molecule, in eV", "methods_and_checks": ["Plane-wave PAW DFT in VASP 6.6.1, at 0 K with no vibrations. rev-vdW-DF2 relaxed the structures, and r²SCAN+rVV10, optB88-vdW and BEEF-vdW are single points on those. This slab is thin: with four more planes, one layer's change of work function grew by 0.29 eV (12%), and the energy moved by at most 0.05 eV (4%). These calculations missed our marks against measured monolayers, as their changes of work function are off by 69 to 87%, mostly too negative, and their energies are unchecked. A second, harder search of 55 random layers found a packing over 0.1 eV lower for 3 of them, by up to 0.3 eV (16%). It moved their changes of work function, which depend strongly on the packing, by about 0.14 eV (12%) on average, and by up to 1.6 eV."], "members": [{"member": "R = butyl", "rev-vdW-DF2": -1.02, "r²SCAN+rVV10": -1.13, "optB88-vdW": -1.23, "BEEF-vdW": -0.66}, {"member": "R = phenyl", "rev-vdW-DF2": -1.08, "r²SCAN+rVV10": -1.18, "optB88-vdW": -1.27, "BEEF-vdW": -0.85}, {"member": "R = octyl", "rev-vdW-DF2": -1.3, "r²SCAN+rVV10": -1.39, "optB88-vdW": -1.61, "BEEF-vdW": -0.99}, {"member": "R = 1H,1H,2H,2H-perfluorodecyl", "rev-vdW-DF2": -1.26, "r²SCAN+rVV10": -1.51, "optB88-vdW": -1.84, "BEEF-vdW": -1.3}, {"member": "R = dodecyl", "rev-vdW-DF2": -1.65, "r²SCAN+rVV10": -1.75, "optB88-vdW": -2.1, "BEEF-vdW": -1.28}, {"member": "R = octadecyl", "rev-vdW-DF2": -2.18, "r²SCAN+rVV10": -2.28, "optB88-vdW": -2.84, "BEEF-vdW": -1.71}], "agreement": {"margin": 0.1, "all methods": {"on_each_member's_sign": {"agree": 6, "disagree": 0}, "on_each_pair's_order": {"agree": 12, "disagree": 0, "too_close_to_tell": 3}}, "r²SCAN+rVV10 against rev-vdW-DF2": {"on_each_member's_sign": {"agree": 6, "disagree": 0}, "on_each_pair's_order": {"agree": 13, "disagree": 0, "too_close_to_tell": 2}, "mean_difference": -0.125, "mean_absolute_difference_as_percent_of_the_mean_size": 8.8, "mean_absolute_difference_in_changes_between_members_as_percent_of_their_mean_size": 11.0}, "optB88-vdW against rev-vdW-DF2": {"on_each_member's_sign": {"agree": 6, "disagree": 0}, "on_each_pair's_order": {"agree": 13, "disagree": 0, "too_close_to_tell": 2}, "mean_difference": -0.4, "mean_absolute_difference_as_percent_of_the_mean_size": 28.3, "mean_absolute_difference_in_changes_between_members_as_percent_of_their_mean_size": 47.7}, "BEEF-vdW against rev-vdW-DF2": {"on_each_member's_sign": {"agree": 6, "disagree": 0}, "on_each_pair's_order": {"agree": 12, "disagree": 0, "too_close_to_tell": 3}, "mean_difference": 0.283, "mean_absolute_difference_as_percent_of_the_mean_size": 21.0, "mean_absolute_difference_in_changes_between_members_as_percent_of_their_mean_size": 40.0}}}, {"quantity": "the change of work function, in eV", "methods_and_checks": ["Plane-wave PAW DFT in VASP 6.6.1, at 0 K with no vibrations. rev-vdW-DF2 relaxed the structures, and r²SCAN+rVV10, optB88-vdW and BEEF-vdW are single points on those. This slab is thin: with four more planes, one layer's change of work function grew by 0.29 eV (12%), and the energy moved by at most 0.05 eV (4%). These calculations missed our marks against measured monolayers, as their changes of work function are off by 69 to 87%, mostly too negative, and their energies are unchecked. A second, harder search of 55 random layers found a packing over 0.1 eV lower for 3 of them, by up to 0.3 eV (16%). It moved their changes of work function, which depend strongly on the packing, by about 0.14 eV (12%) on average, and by up to 1.6 eV."], "members": [{"member": "R = butyl", "rev-vdW-DF2": 0.1, "r²SCAN+rVV10": 0.18, "optB88-vdW": 0.1, "BEEF-vdW": 0.09}, {"member": "R = phenyl", "rev-vdW-DF2": 0.27, "r²SCAN+rVV10": 0.35, "optB88-vdW": 0.27, "BEEF-vdW": 0.26}, {"member": "R = octyl", "rev-vdW-DF2": 0.21, "r²SCAN+rVV10": 0.29, "optB88-vdW": 0.21, "BEEF-vdW": 0.2}, {"member": "R = 1H,1H,2H,2H-perfluorodecyl", "rev-vdW-DF2": -0.35, "r²SCAN+rVV10": -0.3, "optB88-vdW": -0.35, "BEEF-vdW": -0.36}, {"member": "R = dodecyl", "rev-vdW-DF2": 0.19, "r²SCAN+rVV10": 0.27, "optB88-vdW": 0.19, "BEEF-vdW": 0.18}, {"member": "R = octadecyl", "rev-vdW-DF2": 0.18, "r²SCAN+rVV10": 0.27, "optB88-vdW": 0.19, "BEEF-vdW": 0.18}], "agreement": {"margin": 0.3, "all methods": {"on_each_member's_sign": {"agree": 0, "disagree": 0, "too_close_to_tell": 6}, "on_each_pair's_order": {"agree": 5, "disagree": 0, "too_close_to_tell": 10}}, "r²SCAN+rVV10 against rev-vdW-DF2": {"on_each_member's_sign": {"agree": 0, "disagree": 0, "too_close_to_tell": 6}, "on_each_pair's_order": {"agree": 5, "disagree": 0, "too_close_to_tell": 10}, "mean_difference": 0.0767, "mean_absolute_difference_as_percent_of_the_mean_size": null, "mean_absolute_difference_in_changes_between_members_as_percent_of_their_mean_size": null}, "optB88-vdW against rev-vdW-DF2": {"on_each_member's_sign": {"agree": 1, "disagree": 0, "too_close_to_tell": 5}, "on_each_pair's_order": {"agree": 5, "disagree": 0, "too_close_to_tell": 10}, "mean_difference": 0.00167, "mean_absolute_difference_as_percent_of_the_mean_size": null, "mean_absolute_difference_in_changes_between_members_as_percent_of_their_mean_size": null}, "BEEF-vdW against rev-vdW-DF2": {"on_each_member's_sign": {"agree": 1, "disagree": 0, "too_close_to_tell": 5}, "on_each_pair's_order": {"agree": 5, "disagree": 0, "too_close_to_tell": 10}, "mean_difference": -0.00833, "mean_absolute_difference_as_percent_of_the_mean_size": null, "mean_absolute_difference_in_changes_between_members_as_percent_of_their_mean_size": null}}}]}